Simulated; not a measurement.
{"formula": "AlRhSe3", "space_group": "Pnma", "property": "Bader charges", "method": {"name": "r²SCAN, with Bader's analysis of the density", "program": "our DFT code", "known_error": "In our tests on over 100 crystals, our DFT code's and VASP's mean charges of an element differed by 0.01 e in the median, and by about 0.3 e at most, in perchlorates, where our DFT code's match a calculation with all the electrons."}, "notes": ["Sites are numbered by element in the order of the structure's list, and are given only where an element's atoms differ by 0.05 e or more.", "A Bader charge is not an oxidation state: in a salt it's usually smaller, and in an alloy it also counts how the atoms share the space.", "Our own script averages the atoms' charges, and gives any maximum of the density on a bond between two like atoms of a non-metal or metalloid to those atoms.", "The remaining notes are on the crystal's structure and ground state.", "The gap in r²SCAN is typically 20 to 30% too narrow, by our tests."], "structure": {"cell": {"a": 10.104, "b": 3.773, "c": 12.385}, "sites": [["Al", "4c", 0.2363, 0.25, 0.2066], ["Rh", "4c", 0.4062, 0.25, 0.8918], ["Se", "4c", 0.2624, 0.25, 0.396], ["Se", "4c", 0.4056, 0.25, 0.6839], ["Se", "4c", 0.4322, 0.25, 0.0925]], "relaxed_in": "r²SCAN", "starting_structure": "a guess, made by putting other elements into another crystal's structure, and relaxing or resizing it with learned potentials"}, "values": {"mean_charges_e": {"Al": 2.21, "Rh": 0.38, "Se": -0.86}, "charges_of_unlike_sites_e": {"Se1": -0.75, "Se2": -1.16, "Se3": -0.68}, "mean_basin_volumes_Å3": {"Al": 6.5, "Rh": 15.8, "Se": 31.4}}, "ground_state": {"method": "r²SCAN", "program": "our DFT code", "energy_above_hull_meV_per_atom": 2, "magnetic_order": "none"}, "run_times": {"this_property": ["Our DFT code, r²SCAN single point with Bader charges (20 atoms, 84 k-points): 63 s on 4 vCPUs (AMD EPYC)."]}}